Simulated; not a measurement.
{"formula": "La3Bi2Se", "space_group": "Immm", "property": "orbital make-up of the electronic states", "method": {"name": "r²SCAN+rVV10, with Löwdin's projections of the states", "program": "our DFT code", "known_error": "In our tests on 61 crystals, our DFT code and VASP agreed within 0.05 eV on a centre and 1 point on a share nine times in ten, but another choice of orbitals often changes a share by 10 to 60% of itself, and typically moves a centre by 0.1 eV, or by 0.3 for an early metal's d and 0.7 for a metal's p."}, "notes": ["Our DFT code projects the states on free atoms' orbitals, made orthogonal by Löwdin's method, and our own script averages over energy, so counts and shares are approximate.", "A shell's centre is the mean energy of the middle 80% of its filled states, over all its element's atoms, and its marks are the means around their 10% and 90% points. Its count includes its share of the bonds, so a formally empty shell has one too.", "Energies are from the Fermi level, and states are counted down to −12 eV, or −17 for La 5d, Bi 6s, Bi 6p and Se 4p. A shell may have gaps between its marks, so its centre is a mean and needn't be a level. Weight in a distant band can pull a mark far out, and the centre too.", "Densities of states are of both spins, and are converged to about 5%, except beside narrow peaks and in dips. Those at the Fermi level are averaged over about 0.1 eV, so beside a steep edge they take in its tail.", "The rest of the states lies in shells that aren't named, such as most elements' outer s, or in no orbital, as between the atoms. Most metals' empty p shells aren't projected on, so their neighbours' counts and shares take in part of that weight.", "The d shell of La is wide enough to take in part of the neighbours' states, so its weight in the filled states and at the Fermi level can be too high.", "The f shell of La is empty in the free atom, so its count is mixed in from other states, and its weight in the filled states and at the Fermi level depends much on the projection.", "These states are calculated without spin–orbit coupling, which would split Bi 6p and Se 4p."], "structure": {"cell": {"a": 4.563, "b": 6.47, "c": 13.658}, "sites": [["La", "2a", 0, 0, 0], ["La", "4i", 0, 0, 0.3415], ["Bi", "4j", 0.5, 0, 0.1696], ["Se", "2d", 0.5, 0, 0.5]], "relaxed_in": "r²SCAN+rVV10", "starting_structure": "a guess, made by putting other elements into a known structure and scaling its cell"}, "values": {"filled_shells": {"La 5d": {"electrons_per_atom": 2.0, "centre_eV": null, "lower_mark_eV": null, "upper_mark_eV": -0.7}, "La 4f": {"electrons_per_atom": 0.2, "centre_eV": -1.93, "lower_mark_eV": -4.4, "upper_mark_eV": -0.3}, "Bi 6s": {"electrons_per_atom": 1.6, "centre_eV": -10.85, "lower_mark_eV": -11.1, "upper_mark_eV": -10.6}, "Bi 6p": {"electrons_per_atom": 3.7, "centre_eV": -2.35, "lower_mark_eV": -3.3, "upper_mark_eV": -1.5}, "Se 4p": {"electrons_per_atom": 4.6, "centre_eV": -4.19, "lower_mark_eV": -4.6, "upper_mark_eV": -3.3}}, "states_at_the_fermi_level_per_eV_per_atom": 0.36, "mean_states_per_eV_per_atom_in_ranges_from_the_fermi_level": {"−1.5 to 0 eV": 0.22, "−0.3 to 0 eV": 0.29, "0 to 0.3 eV": 0.46, "0 to 1.5 eV": 1.49}, "shares_at_the_fermi_level_percent": {"La 5d": 73, "La 4f": 13, "Bi 6p": 8, "Se 4p": 2, "the rest": 4}, "states_at_the_fermi_level_per_eV_per_atom_of_its_element": {"La 5d": 0.52, "La 4f": 0.095, "Bi 6s": 0.002, "Bi 6p": 0.089, "Se 4p": 0.037}}, "ground_state": {"method": "r²SCAN+rVV10", "program": "our DFT code", "energy_above_hull_meV_per_atom": 19, "magnetic_order": "none"}, "notes_on_the_results": {"notes": ["Part of La 5d lies far down, among the s bands, which pull its lower mark down to −7.9 eV, and can pull its centre too, which comes out at −2.72 eV, so neither is given as a value.", "Within 1.5 eV of the Fermi level the density of states, per eV and atom and averaged over about 0.1 eV, is highest (9.61) at the upper end of that range. Within 1.5 eV of the Fermi level it is lowest (0.051) at −0.95 eV."]}, "run_times": {"this_property": ["Our DFT code, r²SCAN+rVV10 single point with density of states (6 atoms, 8×8×8 k-mesh, 15×15×15 k-mesh for the density of states): 40 s on 16 vCPUs (Intel Xeon)."]}}